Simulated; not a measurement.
{"series": "Selective deposition: AlCl₃ [aluminium trichloride] on a layer of aniline on each surface", "what_changes": "the surface", "about": "These values are gathered from the members' own records, and the series may have further members that aren't given here. A pair of members is compared in the methods that have both. The methods disagree on it if two put it in opposite orders, each by more than any stated margin, and it's otherwise too close to tell if one is within that margin. Signs are counted likewise. A percentage is null where the mean size is within the margin. Agreement between methods doesn't show that they're right.", "quantities": [{"quantity": "the whole precursor's adsorption energy on the full layer, in eV", "methods_and_checks": ["Plane-wave PAW DFT on slabs in the DFT code. Learned potentials proposed the structures, r²SCAN+rVV10 converged them, and any other method is a single point on those. Energies have no zero-point terms. Each member has the fastest of its searched reactions, by transition-state theory at 250 °C and 10 Pa, so the sort can change along the series. A product can fall back until its by-product leaves, or until a further step uses it up, which is assumed to take a second. An H atom that splits off an arriving molecule on a metal is assumed not to return. The layer is one packing in a small periodic cell, on an ideal slab, and a missing molecule repeats in every cell. A real layer has a range of gaps, and boundaries and dirt, and can spread aside to make room. A co-reactant can also change it, as by hydrolysing a silane's remaining ligands. So these numbers don't say whether a real film grows. No barrier in a layer has been checked against a measurement. Forty cases on layers were searched again, from another seed and with twice the effort. In r²SCAN+rVV10, 76 bound states moved by 0.06 eV on average (5% of the binding), and three were lower by 0.2 to 0.9 eV. 126 reactions' tops moved by 0.15 eV (13% of their mean distance from the gas's level): 12 were lower by 0.2 to 1.3 eV, and 14 higher by 0.2 to 1.0. So the fastest rate at 250 °C moved over a hundredfold on 17 of 75 faces. Both searches share their potentials and their rules for sites, and can miss the same path. These are calculated steps on ideal slabs, and no forecast of whether or where a film grows, even where the methods agree. A rule that we built on such steps called 22 of 50 published cases of selective deposition rightly (44%), where always saying “no selectivity” gets 25."], "members": [{"member": "bare Mo(110)", "r²SCAN+rVV10": -1.89, "rev-vdW-DF2": -1.62, "optB88-vdW": -1.78}, {"member": "bare Ru(0001)", "r²SCAN+rVV10": -2.71, "rev-vdW-DF2": -2.47, "optB88-vdW": -2.46}, {"member": "bare W(110)", "r²SCAN+rVV10": -1.88, "rev-vdW-DF2": -1.59, "optB88-vdW": -1.74}]}, {"quantity": "the energy of the fastest reaction's top on the full layer, from the reactants, in eV"}, {"quantity": "the whole precursor's adsorption energy on the layer with one molecule missing, in eV", "methods_and_checks": ["Plane-wave PAW DFT on slabs in the DFT code. Learned potentials proposed the structures, r²SCAN+rVV10 converged them, and any other method is a single point on those. Energies have no zero-point terms. Each member has the fastest of its searched reactions, by transition-state theory at 250 °C and 10 Pa, so the sort can change along the series. A product can fall back until its by-product leaves, or until a further step uses it up, which is assumed to take a second. An H atom that splits off an arriving molecule on a metal is assumed not to return. The layer is one packing in a small periodic cell, on an ideal slab, and a missing molecule repeats in every cell. A real layer has a range of gaps, and boundaries and dirt, and can spread aside to make room. A co-reactant can also change it, as by hydrolysing a silane's remaining ligands. So these numbers don't say whether a real film grows. No barrier in a layer has been checked against a measurement. Forty cases on layers were searched again, from another seed and with twice the effort. In r²SCAN+rVV10, 76 bound states moved by 0.06 eV on average (5% of the binding), and three were lower by 0.2 to 0.9 eV. 126 reactions' tops moved by 0.15 eV (13% of their mean distance from the gas's level): 12 were lower by 0.2 to 1.3 eV, and 14 higher by 0.2 to 1.0. So the fastest rate at 250 °C moved over a hundredfold on 17 of 75 faces. Both searches share their potentials and their rules for sites, and can miss the same path. These are calculated steps on ideal slabs, and no forecast of whether or where a film grows, even where the methods agree. A rule that we built on such steps called 22 of 50 published cases of selective deposition rightly (44%), where always saying “no selectivity” gets 25."], "members": [{"member": "bare Mo(110)", "r²SCAN+rVV10": -3.31, "rev-vdW-DF2": -3.04, "optB88-vdW": -3.07}, {"member": "bare Ru(0001)", "r²SCAN+rVV10": -2.82, "rev-vdW-DF2": -2.47, "optB88-vdW": -2.48}, {"member": "bare W(110)", "r²SCAN+rVV10": -3.33, "rev-vdW-DF2": -3.07, "optB88-vdW": -3.1}]}, {"quantity": "the energy of the fastest reaction's top on the layer with one molecule missing, from the reactants, in eV"}]}